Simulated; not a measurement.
{"formula": "Zr2At3Br3", "space_group": "P-62m", "property": "Bader charges", "method": {"name": "r²SCAN+rVV10, with Bader's analysis of the density", "program": "our DFT code", "known_error": "In our tests on over 100 crystals, our DFT code's and VASP's mean charges of an element differed by 0.01 e in the median, and by about 0.3 e at most, in perchlorates, where our DFT code's match a calculation with all the electrons."}, "notes": ["A Bader charge is not an oxidation state: in a salt it's usually smaller, and in an alloy it also counts how the atoms share the space.", "Our own script averages the atoms' charges, and gives any maximum of the density on a bond between two like atoms of a non-metal or metalloid to those atoms.", "The values leave out spin–orbit coupling.", "The remaining notes are on the crystal's structure and ground state.", "Nearly all the compounds of At from which the hull is built are copies of like elements' compounds, so a missing competing phase is likelier than usual.", "Spin–orbit coupling, left out unless a result names it, is strong in At. In our r²SCAN tests it raised four astatides' formation energies by 0.2 eV per At atom, lowered KAtF₄'s by as much, and narrowed the astatides' gaps by up to 0.9 eV."], "caution": "The crystal's structure or ground state is in some doubt; see the notes after the results.", "structure": {"cell": {"a": 7.294, "c": 6.465}, "sites": [["Zr", "2e", 0, 0, 0.2683], ["At", "3f", 0.339, 0, 0], ["Br", "3g", 0.6939, 0, 0.5]], "relaxed_in": "r²SCAN+rVV10", "starting_structure": "a guess, made by putting other elements into another crystal's structure, with its cell estimated from like compounds, by learned potentials and a fit to DFT's volumes"}, "values": {"mean_charges_e": {"Zr": 1.71, "At": -0.51, "Br": -0.63}, "mean_basin_volumes_Å3": {"Zr": 15.1, "At": 49.2, "Br": 38.9}}, "ground_state": {"method": "r²SCAN+rVV10", "program": "our DFT code", "energy_above_hull_meV_per_atom": 15, "magnetic_order": "none"}, "notes_on_the_results": {"notes": ["The remaining notes are on the crystal's structure and ground state.", "In r²SCAN+rVV10, a gap as narrow as this crystal's is often half the real one, or less."]}, "run_times": {"this_property": ["Our DFT code, r²SCAN+rVV10 single point with Bader charges (8 atoms, 392 k-points): 44 s on 4 vCPUs (Intel Xeon)."]}}